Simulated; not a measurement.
{"material": "Fd-3m Si(111) on C2/c Nb₂O₅(111)", "family": "junctions of semiconductors and insulators", "design": {"substrate": "Nb2O5", "film": "Si", "fit": 1}, "method": "One abrupt interface between two stoichiometric slabs in vacuum, at 0 K, with the film strained to the substrate. Indices are on the axes of each space group's standard setting. Each crystal was relaxed beforehand in r²SCAN+rVV10 in VASP. The learned potential PET-MAD ranked its faces and endings, and with D3 chose the arrangement, and but for magnetic metals and some other magnets set the film's thinning and inner displacements and each slab's far face, which DFT holds as they are. r²SCAN+rVV10 in our DFT code (PAW, 480 eV, dipole correction) relaxed up to 6 Å on each side of the interface, and the same atoms of each slab alone, for up to three pairs of endings. The values are those of the pair with the highest work of separation less the cost of its two cuts, which is the potential's less what the bare slabs gain in DFT. A bare slab of diamond, Si, Ge or SiC is then run again, as a single point, from parallel and opposed spins on its atoms that lack a fourth neighbour. If that lowers it by over 0.02 J/m², the joined cell is run from the same start. A cell that spin lowers by over 0.005 J/m², and leaves with a force of over 0.3 eV/Å, is relaxed again with it, and each cell's lowest state counts. That is done for the first pair of endings, and for any other that trails it by less than the first's bare slabs gain plus 0.15 J/m², and their ranking then counts each joined cell's gain too. Band edges are those of the unstrained bulk crystals in HSE06, plus any spin–orbit shift, lined up by the atoms' potentials in each slab's middle, and followed to the interface along any field there. The spin–orbit shifts of Nb₂O₅ are from r²SCAN in VASP.", "check_against_measurements": {"summary": "The valence offsets were compared with published measurements on 103 pairs, whatever face was measured, and the conduction offsets on 40, many of them derived from measured gaps. They were 0.91 and 0.93 eV off (root mean square). Half of the valence offsets were within 0.38 eV, but 19 missed by over 1 eV, and the worst by 3.9 eV. Sorted afterwards, those with a face that is said to be made neutral by a partly filled plane, or with a warning of a field, did no better than predicting no change, and those with a gap of over 6 eV were about 1.2 eV off. The work and the dipole are unchecked. About a fifth of the library was added after this comparison: most of its magnets, ordered alloys and semimetals, every crystal of over 24 atoms, and those with Pr, Nd or a noble gas.", "properties": {"valence offset": {"bar": "missed, with a mean error in a change of 0.92 eV, against a bar of 0.35 and 1.76 for predicting no change", "least_change_taken_as_resolved": "0.95 eV"}, "conduction offset": {"bar": "missed, with a mean error in a change of 0.70 eV, against a bar of 0.35 and 1.42 for predicting no change", "least_change_taken_as_resolved": "0.95 eV"}}}, "known_limit": "Our DFT code often warns that a k-mesh, which is shifted off Γ, lacks the crystal's symmetry. For 107 bulk crystals with that warning, the HSE06 gaps were within 0.1 eV of VASP's. Its effect on the slabs is untested.", "warnings": ["Nothing tests how far the two crystals would react in time, or whether this interface could be grown. Other faces, endings or oxygen contents can give very different values."], "caution": "Some of these results are doubtful; see the notes after them.", "substrate": {"formula": "Nb2O5", "space_group": "C2/c", "lattice_lengths_A": [12.77, 4.868, 5.545], "face": "(111)", "cells_in_the_ending": 1, "outer_planes_before_relaxing": "O₂, O₂ at 0.7 Å, Nb₂ at 0.9 Å, O₂ at 1.3 Å", "on_the_relaxed_bare_face": "each element's outermost atom lies at a depth of 0.0 Å for O and 0.8 Å for Nb", "hse06_gap_eV": 4.1, "r2scan_rvv10_gap_without_spin_orbit_coupling_eV": 3.09, "spin_orbit_coupling_included": true, "bare_ionisation_energy_eV": 8.29, "bare_electron_affinity_eV": 4.19}, "film": {"formula": "Si", "space_group": "Fd-3m", "lattice_lengths_A": [5.431, 5.431, 5.431], "face": "(111)", "cells_in_the_ending": 1, "outer_planes_before_relaxing": "Si, Si at 0.8 Å", "note": "The lattice lengths are the unstrained crystal's, and the bare levels the strained film's.", "hse06_gap_eV": 1.12, "r2scan_rvv10_gap_without_spin_orbit_coupling_eV": 0.72, "spin_orbit_coupling_included": false, "bare_ionisation_energy_eV": 5.12, "bare_electron_affinity_eV": 4.01}, "fit": "4 cells of Si(111) on 1 of Nb₂O₅(111), with [1-21] along [1-10], in 50.3 Å² and 152 atoms; the film is strained by +3.6% and −4.9% in the plane and +0.4% along its normal", "values": {"valence_offset_eV": 3.17, "conduction_offset_eV": 0.19, "work_of_separation_J_per_m2": 1.63, "shortest_distance_across_A": 1.66, "interface_dipole_eV": -0.0, "alignment": "staggered (type II), with the lower conduction edge in Nb₂O₅ and the higher valence edge in Si"}, "standard_errors": {}, "definitions": {"valence_offset_eV": "The film's valence edge less the substrate's.", "conduction_offset_eV": "The film's conduction edge less the substrate's.", "work_of_separation_J_per_m2": "The energy to part the interface into two relaxed slabs, with the film still strained.", "shortest_distance_across_A": "The shortest distance between an atom of the substrate and one of the film.", "interface_dipole_eV": "How far joining raises the film's levels against the substrate's, from where a common vacuum level puts them."}, "search": ["the learned potential PET-MAD, with D3's dispersion, relaxed 32 placings, and has a work of separation of 1.98 J/m² for this one", "Nb₂O₅ ends, before relaxing and in one cell of its face, in O₂, O₂ at 0.7 Å, Nb₂ at 0.9 Å, O₂ at 1.3 Å", "Si ends, before relaxing and in one cell of its face, in Si, Si at 0.8 Å", "the far face of Si, away from the interface, is capped with hydrogen, which the count of atoms includes"], "other_endings": [], "bonding": "shortest distance across 1.66 Å (Si–O, the film's atom first); contacts within 1.17 times their covalent radii and 0.7 Å of both atoms' shortest: Si–O 6.0 per nm² at 1.66–1.72 Å, Si–Nb 2.0 per nm² at 2.73 Å", "structure": {"cell_A": [[6.833, 0.0, 0.0], [-0.388, 7.368, 0.0], [0.0, 0.0, 60.48]], "symbols": "O O O O Nb Nb O O Nb Nb O O O O O O O O Nb Nb O O Nb Nb O O O O O O O O Nb Nb O O Nb Nb O O O O O O O O Nb Nb O O Nb Nb O O O O O O O O Nb Nb O O Nb Nb O O O O O O O O Nb Nb O O Nb Nb O O O O Si Si Si Si Si Si Si Si Si Si Si Si Si Si Si Si H Si Si Si Si Si Si Si Si Si Si Si Si Si Si Si Si H Si Si Si Si Si Si Si Si Si Si Si Si Si Si Si Si H Si Si Si Si Si Si Si Si Si Si Si Si Si Si Si Si H", "substrate_atoms": 84, "positions_from_the_learned_potential_A": [[-0.25, 6.37, 7.71], [2.69, 7.03, 7.85], [1.67, 4.18, 8.28], [4.66, 4.44, 8.46], [-0.2, 4.58, 8.52], [6.73, 0.65, 8.7], [6.51, 2.4, 8.15], [3.4, 2.09, 9.14], [3.18, 3.86, 9.44], [3.29, 0.1, 9.49], [5.26, 0.16, 9.65], [1.31, 0.68, 9.89], [-0.06, 5.03, 10.21], [2.54, 5.73, 10.39], [1.75, 3.26, 11.05], [4.32, 3.9, 11.18], [3.35, 1.0, 11.67], [6.3, 1.6, 11.91], [1.4, 1.61, 11.96], [1.27, 5.21, 11.96], [0.85, 6.93, 12.27], [4.81, 6.37, 12.48], [4.86, 0.74, 12.84], [4.72, 4.37, 12.88], [-0.21, 4.36, 12.85], [2.69, 5.0, 13.21], [1.72, 2.1, 13.64], [4.29, 2.68, 13.77], [3.5, 0.21, 14.39], [6.07, 0.79, 14.52], [4.71, 5.26, 14.94], [0.79, 5.88, 15.24], [2.71, 5.88, 15.24], [2.93, 2.14, 15.3], [2.59, 3.87, 15.67], [6.55, 3.27, 15.8], [6.21, 5.0, 16.16], [6.43, 1.26, 16.22], [1.51, 1.26, 16.23], [4.43, 1.88, 16.52], [3.07, 6.35, 16.95], [5.63, 6.93, 17.07], [4.85, 4.45, 17.7], [0.58, 5.03, 17.82], [6.44, 2.13, 18.25], [2.53, 2.76, 18.54], [4.44, 2.75, 18.55], [4.28, 6.38, 18.61], [4.33, 0.75, 18.98], [1.45, 0.14, 19.1], [1.11, 1.87, 19.47], [0.94, 5.5, 19.53], [2.86, 5.5, 19.53], [5.77, 6.12, 19.83], [4.8, 3.22, 20.25], [0.54, 3.8, 20.38], [6.58, 1.33, 21.0], [2.32, 1.91, 21.13], [0.96, 6.38, 21.56], [3.86, 7.01, 21.87], [5.75, 6.99, 21.76], [5.98, 3.28, 21.85], [5.69, 5.0, 22.3], [2.76, 4.39, 22.42], [2.41, 6.13, 22.74], [2.67, 2.4, 22.79], [4.57, 2.43, 22.86], [0.69, 3.01, 23.21], [6.51, 0.13, 23.53], [2.29, 0.67, 23.73], [1.1, 5.58, 24.37], [3.65, 6.03, 24.45], [2.71, 3.3, 24.96], [5.7, 3.88, 25.2], [0.79, 3.84, 25.14], [0.8, 0.15, 25.09], [0.58, 1.85, 25.65], [4.38, 1.29, 25.61], [4.27, 3.11, 26.03], [3.91, 6.78, 26.02], [5.81, 6.74, 26.1], [1.84, 7.15, 26.72], [1.06, 4.17, 26.98], [4.03, 5.0, 27.1], [3.93, 0.35, 51.28], [2.45, 5.84, 50.51], [2.45, 5.84, 48.17], [1.56, 0.27, 47.38], [1.56, 0.26, 45.03], [3.8, 0.22, 44.24], [3.83, 0.26, 41.88], [2.37, 5.75, 41.09], [2.4, 5.79, 38.74], [1.52, 0.22, 37.94], [1.56, 0.26, 35.59], [3.8, 0.22, 34.79], [3.82, 0.24, 32.42], [2.29, 5.71, 31.8], [2.32, 5.72, 29.52], [1.65, 0.06, 28.33], [3.94, 0.37, 52.77], [3.73, 4.04, 51.28], [2.65, 2.16, 50.51], [2.65, 2.15, 48.17], [1.37, 3.96, 47.38], [1.36, 3.94, 45.03], [3.6, 3.91, 44.24], [3.64, 3.94, 41.88], [2.56, 2.07, 41.09], [2.6, 2.1, 38.74], [1.32, 3.91, 37.94], [1.36, 3.94, 35.59], [3.6, 3.91, 34.79], [3.57, 3.87, 32.46], [2.5, 2.0, 31.59], [2.54, 2.03, 29.21], [1.22, 3.9, 28.62], [3.74, 4.05, 52.77], [0.22, 5.88, 51.28], [5.97, 4.0, 50.51], [5.97, 4.0, 48.17], [4.69, 5.8, 47.38], [4.68, 5.79, 45.03], [0.09, 5.75, 44.24], [0.13, 5.79, 41.88], [5.88, 3.91, 41.09], [5.92, 3.94, 38.74], [4.64, 5.75, 37.94], [4.68, 5.79, 35.59], [0.09, 5.75, 34.79], [0.04, 5.77, 32.46], [5.83, 3.84, 31.79], [5.87, 3.79, 29.49], [4.49, 5.48, 28.69], [0.23, 5.9, 52.77], [0.41, 2.2, 51.28], [6.16, 0.31, 50.51], [6.16, 0.31, 48.17], [4.88, 2.11, 47.38], [4.88, 2.1, 45.03], [0.28, 2.07, 44.24], [0.32, 2.1, 41.88], [6.07, 0.22, 41.09], [6.11, 0.26, 38.74], [4.84, 2.07, 37.94], [4.88, 2.1, 35.59], [0.28, 2.07, 34.79], [0.28, 2.0, 32.43], [6.03, 0.17, 31.47], [6.08, 0.14, 29.01], [4.78, 2.09, 28.43], [0.42, 2.21, 52.77]], "relaxed_positions_A": [[-0.25, 6.37, 7.71], [2.69, 7.03, 7.85], [1.67, 4.18, 8.28], [4.66, 4.44, 8.46], [-0.2, 4.58, 8.52], [6.73, 0.65, 8.7], [6.51, 2.4, 8.15], [3.4, 2.09, 9.14], [3.18, 3.86, 9.44], [3.29, 0.1, 9.49], [5.26, 0.16, 9.65], [1.31, 0.68, 9.89], [-0.06, 5.03, 10.21], [2.54, 5.73, 10.39], [1.75, 3.26, 11.05], [4.32, 3.9, 11.18], [3.35, 1.0, 11.67], [6.3, 1.6, 11.91], [1.4, 1.61, 11.96], [1.27, 5.21, 11.96], [0.85, 6.93, 12.27], [4.81, 6.37, 12.48], [4.86, 0.74, 12.84], [4.72, 4.37, 12.88], [-0.21, 4.36, 12.85], [2.69, 5.0, 13.21], [1.72, 2.1, 13.64], [4.29, 2.68, 13.77], [3.5, 0.21, 14.39], [6.07, 0.79, 14.52], [4.71, 5.26, 14.94], [0.79, 5.88, 15.24], [2.71, 5.88, 15.24], [2.93, 2.14, 15.3], [2.59, 3.87, 15.67], [6.55, 3.27, 15.8], [6.21, 5.0, 16.16], [6.43, 1.26, 16.22], [1.51, 1.26, 16.23], [4.43, 1.88, 16.52], [3.07, 6.35, 16.95], [5.63, 6.93, 17.07], [4.85, 4.45, 17.7], [0.58, 5.03, 17.82], [6.44, 2.13, 18.25], [2.53, 2.76, 18.54], [4.44, 2.75, 18.55], [4.28, 6.38, 18.61], [4.33, 0.75, 18.98], [1.45, 0.14, 19.1], [1.11, 1.87, 19.47], [0.94, 5.5, 19.53], [2.86, 5.5, 19.53], [5.77, 6.12, 19.83], [4.8, 3.22, 20.25], [0.54, 3.8, 20.38], [6.58, 1.33, 21.0], [2.32, 1.91, 21.13], [0.96, 6.38, 21.56], [3.86, 7.0, 21.89], [5.76, 6.99, 21.83], [6.03, 3.26, 21.9], [5.68, 4.99, 22.29], [2.77, 4.38, 22.4], [2.41, 6.11, 22.77], [2.69, 2.39, 22.81], [4.6, 2.41, 22.85], [0.7, 3.01, 23.19], [6.52, 0.11, 23.56], [2.28, 0.69, 23.72], [1.14, 5.58, 24.38], [3.67, 6.04, 24.45], [2.75, 3.32, 24.9], [5.71, 3.88, 25.18], [0.79, 3.78, 25.17], [0.89, 0.1, 25.15], [0.63, 1.85, 25.64], [4.4, 1.28, 25.64], [4.27, 3.12, 26.01], [3.93, 6.78, 26.03], [5.84, 6.77, 26.11], [1.82, 7.15, 26.79], [1.1, 4.12, 27.0], [4.07, 4.98, 27.12], [3.93, 0.32, 51.32], [2.45, 5.8, 50.56], [2.45, 5.8, 48.21], [1.56, 0.24, 47.42], [1.55, 0.22, 45.07], [3.79, 0.19, 44.28], [3.83, 0.22, 41.93], [2.36, 5.72, 41.13], [2.4, 5.75, 38.78], [1.52, 0.19, 37.99], [1.55, 0.22, 35.63], [3.79, 0.19, 34.84], [3.82, 0.2, 32.46], [2.29, 5.67, 31.84], [2.33, 5.67, 29.55], [1.64, 0.02, 28.4], [3.94, 0.33, 52.82], [3.73, 4.0, 51.32], [2.65, 2.12, 50.56], [2.65, 2.12, 48.21], [1.37, 3.92, 47.42], [1.36, 3.91, 45.07], [3.6, 3.87, 44.28], [3.64, 3.91, 41.93], [2.56, 2.03, 41.13], [2.6, 2.07, 38.78], [1.32, 3.87, 37.99], [1.36, 3.91, 35.63], [3.6, 3.87, 34.84], [3.58, 3.83, 32.5], [2.49, 1.97, 31.65], [2.54, 1.99, 29.27], [1.23, 3.85, 28.64], [3.74, 4.02, 52.82], [0.22, 5.85, 51.32], [5.97, 3.96, 50.56], [5.97, 3.96, 48.21], [4.69, 5.76, 47.42], [4.68, 5.75, 45.07], [0.09, 5.72, 44.28], [0.12, 5.75, 41.93], [5.88, 3.87, 41.13], [5.92, 3.91, 38.78], [4.64, 5.72, 37.99], [4.68, 5.75, 35.63], [0.09, 5.72, 34.84], [0.04, 5.74, 32.5], [5.84, 3.8, 31.82], [5.89, 3.77, 29.52], [4.5, 5.44, 28.72], [0.23, 5.86, 52.82], [0.41, 2.16, 51.32], [6.16, 0.28, 50.56], [6.16, 0.28, 48.21], [4.88, 2.08, 47.42], [4.87, 2.07, 45.07], [0.28, 2.03, 44.28], [0.32, 2.07, 41.93], [6.07, 0.19, 41.13], [6.11, 0.22, 38.78], [4.84, 2.03, 37.99], [4.87, 2.07, 35.63], [0.28, 2.03, 34.84], [0.27, 1.96, 32.48], [6.02, 0.13, 31.51], [6.08, 0.1, 29.02], [4.76, 2.06, 28.48], [0.42, 2.18, 52.82]], "largest_force_eV_per_A": 0.25}, "spins_of_the_dangling_bonds": ["from a start with opposed spins, and in our DFT code's spheres, the 4 atoms with dangling bonds on Si's joining face keep 0.22 µB, of both signs, when it's bare, and next to none in the joined cell", "spin on the dangling bonds of its joining face lowers Si's bare slab by 0.21 J/m², once it's relaxed again", "starting the dangling bonds with spin lowers the joined cell by 0.02 J/m²"], "notes_on_the_results": {"warnings": ["Alone, the slab of Si isn't fully reconstructed, and only its spins keep states out of the depths of its gap. Its bare levels, the dipole and the work may therefore be far from a real surface's, and so may the line-up where the crystals hardly bond.", "The joined cell has next to no gap in r²SCAN, so the offsets depend on how the states there are filled.", "The dangling bonds' spins were started only in the collinear ways that the method names, on structures that were found without them. r²SCAN often favours magnetism too much, and the real face may have none."]}, "run_times": ["structure search with the learned potential PET-MAD and D3 (152 atoms): 272 s on 16 vCPUs (AMD EPYC).", "r²SCAN+rVV10 potentials and edges of a bulk crystal in our DFT code, 2 runs (2 to 14 atoms): 5 to 8 s each on 16 vCPUs (Intel Xeon).", "HSE06 band edges of a bulk crystal in our DFT code, 2 runs (2 to 14 atoms): 6 to 19 s each on 16 vCPUs (Intel Xeon).", "r²SCAN+rVV10 relaxation of a slab in our DFT code, 3 runs (68 to 152 atoms): 84 to 589 s each on 16 vCPUs (Intel Xeon).", "r²SCAN+rVV10 single point of a slab in our DFT code, 3 runs (68 to 152 atoms): 34 to 327 s each on 16 vCPUs (Intel Xeon).", "r²SCAN+rVV10 single point of a slab, from further starts of its spins, in our DFT code, 3 runs (68 atoms): 60 to 119 s each on 16 vCPUs (AMD EPYC, Intel Xeon).", "r²SCAN+rVV10 relaxation of a slab, from further starts of its spins, in our DFT code (68 atoms): 162 s on 16 vCPUs (AMD EPYC).", "r²SCAN+rVV10 single point of a slab, from further starts of its spins, in our DFT code (152 atoms): 264 s on 60 vCPUs (AMD EPYC).", "HSE06 band edges of Nb₂O₅, at listed points and over the zone, in our DFT code (14 atoms): 18 s on 16 vCPUs (AMD EPYC).", "HSE06 band edges of Si, at listed points and over the zone, in our DFT code (2 atoms): 7 s on 16 vCPUs (AMD EPYC)."]}